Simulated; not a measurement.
{"material": "F-43m ZnSe(110) on P-42m AgIn₅Se₈(001)", "family": "junctions of semiconductors and insulators", "design": {"substrate": "AgIn5Se8", "film": "ZnSe", "fit": 1}, "method": "One abrupt interface between two stoichiometric slabs in vacuum, at 0 K, with the film strained to the substrate. Each crystal was relaxed beforehand in r²SCAN+rVV10 in VASP. The learned potential PET-MAD ranked its faces and endings, and with D3 chose the arrangement, and but for a ferromagnet set the film's thinning and inner displacements and each slab's far face, which DFT holds as they are. r²SCAN+rVV10 in our DFT code (PAW, 480 eV, dipole correction) relaxed up to 6 Å on each side of the interface, and the same atoms of each slab alone, for up to three pairs of endings. The values are those of the pair with the highest work of separation less what its two cuts cost in the potential. Band edges are those of the unstrained bulk crystals in HSE06, plus any spin–orbit shift from r²SCAN in VASP, lined up by the atoms' potentials in each slab's middle, and followed to the interface along any field there.", "check_against_measurements": {"summary": "The valence offsets were compared with published measurements on 103 pairs, whatever face was measured, and the conduction offsets on 40, many of them derived from measured gaps. They were 0.91 and 0.93 eV off (root mean square). Half of the valence offsets were within 0.38 eV, but 19 missed by over 1 eV, and the worst by 3.9 eV. Sorted afterwards, those with a face that is said to be made neutral by a partly filled plane, or with a warning of a field, did no better than predicting no change, and those with a gap of over 6 eV were about 1.2 eV off. The work and the dipole are unchecked. About a fifth of the library was added after this comparison: most of its magnets, ordered alloys and semimetals, every crystal of over 24 atoms, and those with Pr, Nd or a noble gas.", "properties": {"valence offset": {"bar": "missed, with a mean error in a change of 0.92 eV, against a bar of 0.35 and 1.76 for predicting no change", "least_change_taken_as_resolved": "0.95 eV"}, "conduction offset": {"bar": "missed, with a mean error in a change of 0.70 eV, against a bar of 0.35 and 1.42 for predicting no change", "least_change_taken_as_resolved": "0.95 eV"}}}, "known_limit": "Our DFT code often warns that a k-mesh, which is shifted off Γ, lacks the crystal's symmetry. For 107 bulk crystals with that warning, the HSE06 gaps were within 0.1 eV of VASP's. Its effect on the slabs is untested.", "warnings": ["AgIn₅Se₈'s bare levels, and so the dipole, are those of its partly filled plane, and may be far from a real surface's.", "Nothing tests whether the two crystals would react, or whether this interface could be grown. Other faces, endings or oxygen contents can give very different values."], "substrate": {"formula": "AgIn5Se8", "space_group": "P-42m", "lattice_lengths_A": [5.809, 5.809, 11.733], "face": "(001)", "cells_in_the_ending": 2, "outer_planes_before_relaxing": "Ag, Se₄ at 1.4 Å, In₄ at 2.9 Å", "hse06_gap_eV": 1.18, "spin_orbit_coupling_included": true, "bare_ionisation_energy_eV": 6.03, "bare_electron_affinity_eV": 4.85}, "film": {"formula": "ZnSe", "space_group": "F-43m", "lattice_lengths_A": [5.645, 5.645, 5.645], "face": "(110)", "cells_in_the_ending": 1, "outer_planes_before_relaxing": "ZnSe, ZnSe at 2.0 Å", "hse06_gap_eV": 2.34, "spin_orbit_coupling_included": true, "bare_ionisation_energy_eV": 6.17, "bare_electron_affinity_eV": 3.83}, "fit": "3 cells of ZnSe(110) on 2 of AgIn₅Se₈(001), with [001] along [010], in 67.5 Å² and 116 atoms; the film is strained by +2.9% and −3.0% in the plane and −0.4% along its normal", "values": {"valence_offset_eV": -0.48, "conduction_offset_eV": 0.68, "work_of_separation_J_per_m2": 0.24, "shortest_distance_across_A": 2.82, "interface_dipole_eV": -0.34, "alignment": "straddling (type I), with the lower conduction edge in AgIn₅Se₈ and the higher valence edge in AgIn₅Se₈"}, "standard_errors": {}, "definitions": {"valence_offset_eV": "The film's valence edge less the substrate's.", "conduction_offset_eV": "The film's conduction edge less the substrate's.", "work_of_separation_J_per_m2": "The energy to part the interface into two relaxed slabs, with the film still strained.", "shortest_distance_across_A": "The shortest distance between an atom of the substrate and one of the film.", "interface_dipole_eV": "How far joining raises the film's levels against the substrate's, from where a common vacuum level puts them."}, "search": ["the learned potential PET-MAD, with D3's dispersion, relaxed 32 placings, and has a work of separation of 0.26 J/m² for this one", "AgIn₅Se₈(001) is made neutral by a partly filled outer plane, and ends, before relaxing and in 2 cells of its face, in Ag, Se₄ at 1.4 Å, In₄ at 2.9 Å", "ZnSe ends, before relaxing and in one cell of its face, in ZnSe, ZnSe at 2.0 Å"], "other_endings": [], "bonding": "shortest distance across 2.82 Å (Se–Ag, the film's atom first); contacts within 1.17 times their covalent radii and 0.7 Å of both atoms' shortest: Se–Ag 1.5 per nm² at 2.82 Å", "structure": {"cell_A": [[0.0, 5.809, 0.0], [-11.618, 0.0, 0.0], [0.0, 0.0, 56.0]], "symbols": "Ag Se Se Se Se In In In In Se Se Se Se In In Se Se Se Se In In In In Se Se Se Se Ag Ag Se Se Se Se In In In In Se Se Se Se In In Se Se Se Se In In In In Se Se Se Se Ag Zn Se Zn Se Zn Se Zn Se Zn Se Zn Se Zn Se Zn Se Zn Se Zn Se Zn Se Zn Se Zn Se Zn Se Zn Se Zn Se Zn Se Zn Se Zn Se Zn Se Zn Se Zn Se Zn Se Zn Se Zn Se Zn Se Zn Se Zn Se Zn Se Zn Se", "substrate_atoms": 56, "positions_from_the_learned_potential_A": [[-0.0, 0.0, 6.9], [-1.73, 1.73, 7.1], [-4.37, 4.37, 7.04], [-7.25, 1.46, 7.04], [-9.89, 4.08, 7.1], [-11.62, 2.91, 8.65], [-3.01, 5.8, 8.6], [-5.81, 2.91, 8.54], [-8.6, 0.02, 8.6], [-1.34, 4.53, 10.28], [-4.52, 1.35, 10.3], [-7.1, 4.46, 10.3], [-10.28, 1.29, 10.28], [-2.9, 2.9, 11.61], [-8.71, 2.9, 11.61], [-1.31, 1.31, 12.92], [-4.5, 4.5, 12.92], [-7.11, 1.31, 12.92], [-10.31, 4.5, 12.92], [-2.9, 0.0, 14.6], [0.0, 2.9, 14.6], [-8.71, 0.0, 14.6], [-5.81, 2.9, 14.6], [-1.6, 4.21, 16.11], [-4.21, 1.6, 16.11], [-7.41, 4.21, 16.11], [-10.02, 1.6, 16.11], [0.0, 0.0, 17.48], [-5.81, 0.0, 17.48], [-1.6, 1.6, 18.84], [-4.21, 4.21, 18.84], [-7.41, 1.6, 18.84], [-10.02, 4.21, 18.84], [0.0, 2.9, 20.35], [-2.9, 0.0, 20.35], [-5.81, 2.9, 20.35], [-8.71, 0.0, 20.35], [-1.31, 4.5, 22.03], [-4.5, 1.31, 22.03], [-7.11, 4.5, 22.03], [-10.31, 1.31, 22.03], [-2.9, 2.9, 23.34], [-8.71, 2.9, 23.34], [-1.33, 1.32, 24.68], [-4.46, 4.53, 24.71], [-7.13, 1.27, 24.64], [-10.34, 4.49, 24.6], [-2.83, 5.8, 26.43], [-11.6, 2.91, 26.33], [-8.81, 0.02, 26.3], [-5.81, 2.89, 26.28], [-1.41, 4.31, 27.9], [-4.15, 1.72, 27.89], [-7.57, 4.05, 27.76], [-10.17, 1.47, 27.85], [-5.92, 0.04, 28.36], [-10.61, 1.42, 48.44], [-0.93, 2.59, 49.1], [-8.67, 3.9, 47.05], [-10.61, 5.38, 46.93], [-10.6, 1.02, 44.95], [-8.67, 2.5, 44.99], [-8.67, 3.91, 42.99], [-10.61, 5.39, 42.99], [-10.61, 1.01, 41.0], [-8.67, 2.48, 41.0], [-8.67, 3.91, 39.02], [-10.61, 5.39, 39.02], [-10.61, 1.01, 37.03], [-8.67, 2.48, 37.03], [-8.69, 3.92, 35.07], [-10.61, 5.41, 35.03], [-10.61, 0.96, 32.96], [-8.69, 2.47, 33.09], [-8.71, 4.27, 31.54], [-10.61, 5.47, 30.91], [-2.86, 1.42, 48.44], [-4.8, 2.59, 49.1], [-0.92, 3.9, 47.05], [-2.86, 5.38, 46.93], [-2.86, 1.02, 44.95], [-0.92, 2.5, 44.99], [-0.92, 3.91, 42.99], [-2.86, 5.39, 42.99], [-2.86, 1.01, 41.0], [-0.92, 2.48, 41.0], [-0.92, 3.91, 39.02], [-2.86, 5.39, 39.02], [-2.86, 1.01, 37.03], [-0.92, 2.48, 37.03], [-0.92, 3.9, 35.05], [-2.84, 5.41, 35.03], [-2.85, 0.98, 32.99], [-0.92, 2.47, 33.05], [-0.94, 4.28, 31.48], [-2.88, 5.52, 30.93], [-6.74, 1.42, 48.44], [-8.67, 2.59, 49.1], [-4.8, 3.9, 47.05], [-6.73, 5.38, 46.93], [-6.73, 1.02, 44.95], [-4.8, 2.5, 44.99], [-4.8, 3.91, 42.99], [-6.73, 5.39, 42.99], [-6.73, 1.01, 41.0], [-4.8, 2.48, 41.0], [-4.8, 3.91, 39.02], [-6.73, 5.39, 39.02], [-6.73, 1.01, 37.03], [-4.8, 2.48, 37.03], [-4.78, 3.94, 35.09], [-6.74, 5.4, 35.05], [-6.73, 1.03, 33.06], [-4.78, 2.48, 33.11], [-4.77, 4.3, 31.59], [-6.73, 5.49, 31.05]], "relaxed_positions_A": [[-0.0, 0.0, 6.9], [-1.73, 1.73, 7.1], [-4.37, 4.37, 7.04], [-7.25, 1.46, 7.04], [-9.89, 4.08, 7.1], [-11.62, 2.91, 8.65], [-3.01, 5.8, 8.6], [-5.81, 2.91, 8.54], [-8.6, 0.02, 8.6], [-1.34, 4.53, 10.28], [-4.52, 1.35, 10.3], [-7.1, 4.46, 10.3], [-10.28, 1.29, 10.28], [-2.9, 2.9, 11.61], [-8.71, 2.9, 11.61], [-1.31, 1.31, 12.92], [-4.5, 4.5, 12.92], [-7.11, 1.31, 12.92], [-10.31, 4.5, 12.92], [-2.9, 0.0, 14.6], [0.0, 2.9, 14.6], [-8.71, 0.0, 14.6], [-5.81, 2.9, 14.6], [-1.6, 4.21, 16.11], [-4.21, 1.6, 16.11], [-7.41, 4.21, 16.11], [-10.02, 1.6, 16.11], [0.0, 0.0, 17.48], [-5.81, 0.0, 17.48], [-1.6, 1.6, 18.84], [-4.21, 4.21, 18.84], [-7.41, 1.6, 18.84], [-10.02, 4.21, 18.84], [0.0, 2.9, 20.35], [-2.9, 0.0, 20.35], [-5.81, 2.9, 20.35], [-8.71, 0.0, 20.35], [-1.31, 4.5, 22.03], [-4.5, 1.31, 22.03], [-7.11, 4.5, 22.03], [-10.31, 1.31, 22.03], [-2.9, 2.9, 23.34], [-8.71, 2.9, 23.34], [-1.33, 1.32, 24.67], [-4.46, 4.53, 24.7], [-7.13, 1.27, 24.63], [-10.34, 4.49, 24.6], [-2.82, 5.8, 26.42], [-11.6, 2.91, 26.34], [-8.81, 0.02, 26.3], [-5.8, 2.89, 26.26], [-1.41, 4.31, 27.9], [-4.15, 1.72, 27.88], [-7.57, 4.05, 27.74], [-10.18, 1.45, 27.85], [-5.92, 0.03, 28.37], [-10.61, 1.42, 48.45], [-0.93, 2.6, 49.11], [-8.67, 3.9, 47.06], [-10.6, 5.38, 46.95], [-10.6, 1.02, 44.96], [-8.67, 2.5, 45.01], [-8.67, 3.91, 43.01], [-10.6, 5.39, 43.01], [-10.6, 1.01, 41.02], [-8.67, 2.48, 41.02], [-8.67, 3.91, 39.03], [-10.6, 5.39, 39.03], [-10.6, 1.01, 37.05], [-8.67, 2.48, 37.05], [-8.69, 3.92, 35.08], [-10.61, 5.41, 35.04], [-10.61, 0.95, 32.95], [-8.68, 2.47, 33.1], [-8.7, 4.27, 31.55], [-10.61, 5.48, 30.91], [-2.86, 1.42, 48.45], [-4.8, 2.6, 49.11], [-0.92, 3.9, 47.06], [-2.86, 5.38, 46.95], [-2.86, 1.02, 44.96], [-0.92, 2.5, 45.01], [-0.92, 3.91, 43.01], [-2.86, 5.39, 43.01], [-2.86, 1.01, 41.02], [-0.92, 2.48, 41.02], [-0.92, 3.91, 39.03], [-2.86, 5.39, 39.03], [-2.86, 1.01, 37.05], [-0.92, 2.48, 37.05], [-0.92, 3.9, 35.06], [-2.84, 5.41, 35.04], [-2.85, 0.98, 32.99], [-0.92, 2.47, 33.06], [-0.94, 4.28, 31.48], [-2.87, 5.52, 30.93], [-6.74, 1.42, 48.45], [-8.67, 2.6, 49.11], [-4.79, 3.9, 47.06], [-6.73, 5.38, 46.95], [-6.73, 1.02, 44.96], [-4.79, 2.5, 45.01], [-4.79, 3.91, 43.01], [-6.73, 5.39, 43.01], [-6.73, 1.01, 41.02], [-4.79, 2.48, 41.02], [-4.79, 3.91, 39.03], [-6.73, 5.39, 39.03], [-6.73, 1.01, 37.05], [-4.79, 2.48, 37.05], [-4.78, 3.94, 35.1], [-6.74, 5.4, 35.06], [-6.73, 1.03, 33.07], [-4.78, 2.48, 33.13], [-4.76, 4.3, 31.61], [-6.73, 5.5, 31.05]], "largest_force_eV_per_A": 0.01}, "run_times": ["structure search with the learned potential PET-MAD and D3 (116 atoms): 189 s on 16 vCPUs (AMD EPYC).", "r²SCAN+rVV10 potentials and edges of a bulk crystal in our DFT code, 2 runs (2 to 14 atoms): 5 to 7 s each on 16 vCPUs (AMD EPYC, Intel Xeon).", "HSE06 band edges of a bulk crystal in our DFT code, 2 runs (2 to 14 atoms): 6 to 17 s each on 16 vCPUs (AMD EPYC).", "r²SCAN+rVV10 relaxation of a slab in our DFT code, 3 runs (56 to 116 atoms): 39 to 286 s each on 16 vCPUs (AMD EPYC).", "r²SCAN+rVV10 single point of a slab in our DFT code, 3 runs (56 to 116 atoms): 34 to 165 s each on 16 vCPUs (AMD EPYC)."]}